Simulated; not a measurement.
{"formula": "Cs2EuV4O12", "space_group": "P4/mmm", "property": "Bader charges", "method": {"name": "r²SCAN, with Bader's analysis of the density", "program": "our DFT code", "known_error": "In our tests on over 100 crystals, our DFT code's and VASP's mean charges of an element differed by 0.01 e in the median, and by about 0.3 e at most, in perchlorates, where our DFT code's match a calculation with all the electrons."}, "notes": ["Sites are numbered by element in the order of the structure's list, and are given only where an element's atoms differ by 0.05 e or more.", "A Bader charge is not an oxidation state: in a salt it's usually smaller, and in an alloy it also counts how the atoms share the space.", "Our own script averages the atoms' charges, and gives any maximum of the density on a bond between two like atoms of a non-metal or metalloid to those atoms.", "Electrons between the atoms, as in an electride, count as an atom's unless the density has a maximum there.", "The remaining notes are on the crystal's structure and ground state.", "r²SCAN can make the volume of a compound of divalent Eu 5% too small.", "r²SCAN can choose the wrong magnetic order in a metal."], "caution": "The crystal's structure or ground state is in some doubt; see the notes after the results.", "structure": {"cell": {"a": 7.825, "c": 5.572}, "sites": [["Cs", "2e", 0, 0.5, 0.5], ["Eu", "1b", 0, 0, 0.5], ["V", "4j", 0.2737, 0.2737, 0], ["O", "4n", 0.237, 0.5, 0], ["O", "8r", 0.1893, 0.1893, 0.244]], "relaxed_in": "r²SCAN", "starting_structure": "a guess, made by putting other elements into another crystal's structure, and relaxing or resizing it with learned potentials"}, "values": {"mean_charges_e": {"Cs": 0.89, "Eu": 1.94, "V": 2.24, "O": -1.06}, "charges_of_unlike_sites_e": {"O1": -1.15, "O2": -1.01}, "mean_basin_volumes_Å3": {"Cs": 32.8, "Eu": 16.9, "V": 7.9, "O": 17.2}}, "ground_state": {"method": "r²SCAN", "program": "our DFT code", "energy_above_hull_meV_per_atom": 14, "magnetic_order": "ferromagnetic"}, "notes_on_the_results": {"notes": ["The basins leave out 6% of the cell, where the density is under 0.001 electrons per bohr³.", "The remaining notes are on the crystal's structure and ground state.", "r²SCAN puts europium's filled 4f states too high, which often closes a gap, and then makes its magnetic order unreliable. In that functional the crystal's electrons nearly fill whole bands, so the real one may well be a semiconductor."]}, "run_times": {"this_property": ["Our DFT code, r²SCAN single point with Bader charges (19 atoms, 320 k-points, spin-polarised): 2.2 min on 16 vCPUs (Intel Xeon)."]}}